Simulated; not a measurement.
{"material": "Fm-3m PaN(110) on Pnma SrH₂(011)", "family": "metals on semiconductors and insulators", "design": {"substrate": "SrH2", "film": "PaN", "fit": 1}, "method": "One abrupt interface between two stoichiometric slabs in vacuum, at 0 K, with the film strained to the substrate. Indices are on the axes of each space group's standard setting. Each crystal was relaxed beforehand in r²SCAN+rVV10 in VASP. The learned potential PET-MAD ranked its faces and endings, and with D3 chose the arrangement, and but for magnetic metals and some other magnets set the film's thinning and inner displacements and each slab's far face, which DFT holds as they are. r²SCAN+rVV10 in our DFT code (PAW, 480 eV, dipole correction) relaxed up to 6 Å on each side of the interface, and the same atoms of each slab alone, for up to three pairs of endings. The values are those of the pair with the highest work of separation less the cost of its two cuts, which is the potential's less what the bare slabs gain in DFT. Band edges are those of the unstrained bulk crystals in HSE06, plus any spin–orbit shift from r²SCAN in VASP, lined up by the atoms' potentials in each slab's middle, and followed to the interface along any field there.", "check_against_measurements": {"summary": "The barriers were compared with published measurements on 249 pairs, whatever face was measured and with a pair's two barriers related by its measured gap, and were 0.45 eV off for electrons and 0.53 for holes (root mean square), with the largest misses on wide gaps. Their differences between two substrates under one metal beat predicting none, though for electrons only narrowly without the gaps of over 5 eV, but those between two metals on one substrate didn't: they were 0.44 eV off against 0.38, though 70% of those measured at 0.2 eV or more had the right sign. The works were compared with those of 62 pairs, mostly from liquid drops on ceramics or glass and then raised by 28% (the median by which the solid metals' calculated surface energies exceed their liquids' measured surface tensions), and were 0.76 J/m² too high on average, most of all on nitrides, SiC and diamond, and their differences were worse than predicting none (1.04 against 0.54 J/m²). The dipole is unchecked. Where two metals' barriers were calculated to differ by 0.65 eV or more, the measured difference was typically a third of that, so a ranking of metals is the calculation's, and may not hold in real contacts. The 25 electron barriers that were calculated at 0.6 eV or less, with 1.5 eV or more for holes, were 0.5 eV too low on average. About a fifth of the library was added after this comparison: most of its magnets, ordered alloys and semimetals, every crystal of over 24 atoms, and those with Pr, Nd or a noble gas. Eleven electron barriers with those metals, seven of them Cr's, were then 0.77 eV off, or 0.43 without Cr on BN, which was 2.2 eV too low. Three more were stopped unfinished.", "properties": {"electron barrier": {"bar": "missed, with an error in a change of substrate of 0.63 eV, against a bar of 0.40 and 1.31 for predicting no change", "least_change_taken_as_resolved": "0.65 eV"}, "hole barrier": {"bar": "missed, with an error in a change of substrate of 0.80 eV, against a bar of 0.40 and 1.71 for predicting no change", "least_change_taken_as_resolved": "0.8 eV"}}, "failed": {"a barrier's change between two metals on one substrate": "an error of 0.44 eV, against a bar of 0.40 and 0.38 for predicting no change", "work of separation": "an error in a change of 1.04 J/m², against a bar of 0.45 and 0.54 for predicting no change"}}, "known_limit": "Against measurements of liquid metals on crystals with a gap, this method's works of separation did worse than predicting no change. They are those of ideal, clean faces, and can be many times the measured ones, above all on diamond, SiC and nitrides.", "warnings": ["Nothing tests how far the two crystals would react in time, or whether this interface could be grown. Other faces, endings or oxygen contents can give very different values."], "substrate": {"formula": "SrH2", "space_group": "Pnma", "lattice_lengths_A": [6.319, 3.831, 7.287], "face": "(011)", "cells_in_the_ending": 1, "outer_planes_before_relaxing": "H₂, Sr₂H₂ at 0.9 Å, Sr₂H₂ at 2.0 Å, H₂ at 2.9 Å", "on_the_relaxed_bare_face": "each element's outermost atom lies at a depth of 0.0 Å for H and 0.7 Å for Sr", "hse06_gap_eV": 4.21, "r2scan_rvv10_gap_without_spin_orbit_coupling_eV": 3.66, "spin_orbit_coupling_included": true, "bare_ionisation_energy_eV": 5.57, "bare_electron_affinity_eV": 1.36}, "film": {"formula": "PaN", "space_group": "Fm-3m", "lattice_lengths_A": [4.935, 4.935, 4.935], "face": "(110)", "cells_in_the_ending": 1, "outer_planes_before_relaxing": "PaN, PaN at 1.7 Å", "on_the_relaxed_bare_face": "each element's outermost atom lies at a depth of 0.0 Å for Pa and 0.2 Å for N", "note": "The lattice lengths are the unstrained crystal's, and the bare levels the strained film's.", "bare_work_function_eV": 2.8}, "fit": "3 cells of PaN(110) on 1 of SrH₂(011), with [1-1-2] along [100], in 52.0 Å² and 114 atoms; the film is strained by +4.5% and −3.7% in the plane and −0.4% along its normal", "values": {"electron_barrier_eV": 0.84, "hole_barrier_eV": 3.37, "work_of_separation_J_per_m2": 1.26, "shortest_distance_across_A": 2.27, "interface_dipole_eV": 0.6}, "standard_errors": {}, "definitions": {"electron_barrier_eV": "The substrate's conduction edge less the Fermi level.", "hole_barrier_eV": "The Fermi level less the substrate's valence edge.", "work_of_separation_J_per_m2": "The energy to part the interface into two relaxed slabs, with the film still strained.", "shortest_distance_across_A": "The shortest distance between an atom of the substrate and one of the film.", "interface_dipole_eV": "How far joining raises the film's levels against the substrate's, from where a common vacuum level puts them."}, "search": ["the learned potential PET-MAD, with D3's dispersion, relaxed 32 placings, and has a work of separation of 1.53 J/m² for this one", "SrH₂ ends, before relaxing and in one cell of its face, in H₂, Sr₂H₂ at 0.9 Å, Sr₂H₂ at 2.0 Å, H₂ at 2.9 Å", "PaN ends, before relaxing and in one cell of its face, in PaN, PaN at 1.7 Å"], "other_endings": [], "bonding": "shortest distance across 2.27 Å (Pa–H, the film's atom first); contacts within 1.17 times their covalent radii and 0.7 Å of both atoms' shortest: Pa–H 9.6 per nm² at 2.27–2.51 Å, N–Sr 3.8 per nm² at 2.77–2.85 Å", "structure": {"cell_A": [[6.319, 0.0, 0.0], [0.0, 8.232, 0.0], [0.0, 0.0, 44.8]], "symbols": "H H H H Sr Sr Sr Sr H H H H H H H H Sr Sr Sr Sr H H H H H H H H Sr Sr Sr Sr H H H H H H H H Sr Sr Sr Sr H H H H H H H H Sr Sr Sr Sr H H H H H H H H Sr Sr Sr Sr H H H H Pa N Pa N Pa N Pa N Pa N Pa N Pa N Pa N Pa N Pa N Pa N Pa N Pa N Pa N Pa N Pa N Pa N Pa N Pa N Pa N Pa N", "substrate_atoms": 72, "positions_from_the_learned_potential_A": [[5.84, 2.38, 6.68], [3.64, 6.49, 6.69], [0.97, 4.77, 7.19], [2.19, 0.65, 7.2], [4.6, 0.45, 7.41], [4.88, 4.57, 7.41], [1.48, 2.67, 8.27], [1.68, 6.79, 8.27], [5.6, 6.67, 8.39], [3.88, 2.55, 8.39], [0.04, 0.95, 9.35], [3.12, 5.06, 9.35], [6.1, 4.12, 9.77], [3.38, 0.0, 9.78], [0.97, 6.63, 10.61], [2.19, 2.52, 10.61], [4.62, 2.26, 10.74], [4.86, 6.38, 10.74], [1.65, 4.6, 11.69], [1.51, 0.49, 11.69], [5.4, 0.22, 11.83], [4.08, 4.34, 11.83], [0.17, 2.73, 12.68], [2.99, 6.85, 12.68], [6.15, 5.92, 13.16], [3.33, 1.8, 13.16], [0.92, 0.2, 14.01], [2.24, 4.31, 14.01], [4.67, 4.04, 14.15], [4.81, 8.16, 14.15], [1.65, 6.39, 15.08], [1.51, 2.27, 15.08], [5.4, 2.0, 15.22], [4.08, 6.12, 15.22], [0.17, 4.51, 16.07], [2.99, 0.4, 16.07], [6.15, 7.7, 16.56], [3.33, 3.59, 16.56], [0.92, 1.98, 17.4], [2.24, 6.1, 17.4], [4.67, 5.83, 17.54], [4.81, 1.71, 17.54], [1.65, 8.17, 18.47], [1.51, 4.05, 18.47], [5.4, 3.79, 18.61], [4.08, 7.9, 18.61], [0.17, 6.3, 19.46], [2.99, 2.18, 19.46], [6.15, 1.25, 19.95], [3.33, 5.37, 19.95], [0.92, 3.79, 20.84], [2.26, 7.89, 20.8], [4.68, 7.66, 20.9], [4.8, 3.54, 20.92], [1.65, 1.7, 21.81], [1.5, 5.91, 21.86], [5.4, 5.63, 22.01], [4.08, 1.5, 22.02], [0.1, 8.14, 22.84], [2.97, 4.05, 22.85], [5.99, 3.12, 23.31], [3.33, 7.23, 23.44], [0.88, 5.68, 24.25], [2.37, 1.39, 24.17], [4.72, 1.24, 24.31], [4.77, 5.46, 24.3], [1.55, 3.47, 24.84], [1.64, 7.6, 25.57], [5.47, 7.49, 25.56], [3.73, 3.72, 25.67], [0.34, 1.58, 25.77], [3.55, 6.2, 26.25], [4.99, 7.4, 38.12], [0.77, 6.03, 38.0], [1.83, 7.4, 36.58], [6.03, 0.55, 36.59], [4.98, 7.4, 34.77], [0.76, 6.04, 34.7], [1.82, 7.4, 33.03], [3.93, 6.03, 33.03], [4.98, 7.38, 31.28], [0.78, 6.05, 31.31], [1.79, 7.44, 29.49], [5.95, 0.54, 29.5], [4.88, 7.4, 27.81], [1.04, 5.96, 27.98], [0.78, 1.91, 38.12], [2.87, 0.54, 38.0], [3.93, 1.92, 36.58], [1.81, 3.29, 36.59], [0.77, 1.91, 34.77], [2.87, 0.55, 34.7], [3.93, 1.91, 33.03], [6.03, 0.54, 33.03], [0.75, 1.92, 31.31], [2.86, 0.54, 31.34], [3.88, 1.91, 29.54], [1.82, 3.33, 29.53], [0.64, 1.95, 27.99], [3.03, 0.41, 27.95], [2.88, 4.66, 38.12], [4.98, 3.29, 38.0], [6.04, 4.66, 36.58], [3.92, 6.03, 36.59], [2.88, 4.65, 34.77], [4.97, 3.29, 34.7], [6.03, 4.66, 33.03], [1.82, 3.28, 33.03], [2.89, 4.67, 31.3], [4.97, 3.31, 31.32], [6.08, 4.71, 29.48], [3.87, 6.03, 29.45], [2.96, 4.62, 27.83], [5.04, 3.24, 28.13]], "relaxed_positions_A": [[5.84, 2.38, 6.68], [3.64, 6.49, 6.69], [0.97, 4.77, 7.19], [2.19, 0.65, 7.2], [4.6, 0.45, 7.41], [4.88, 4.57, 7.41], [1.48, 2.67, 8.27], [1.68, 6.79, 8.27], [5.6, 6.67, 8.39], [3.88, 2.55, 8.39], [0.04, 0.95, 9.35], [3.12, 5.06, 9.35], [6.1, 4.12, 9.77], [3.38, 0.0, 9.78], [0.97, 6.63, 10.61], [2.19, 2.52, 10.61], [4.62, 2.26, 10.74], [4.86, 6.38, 10.74], [1.65, 4.6, 11.69], [1.51, 0.49, 11.69], [5.4, 0.22, 11.83], [4.08, 4.34, 11.83], [0.17, 2.73, 12.68], [2.99, 6.85, 12.68], [6.15, 5.92, 13.16], [3.33, 1.8, 13.16], [0.92, 0.2, 14.01], [2.24, 4.31, 14.01], [4.67, 4.04, 14.15], [4.81, 8.16, 14.15], [1.65, 6.39, 15.08], [1.51, 2.27, 15.08], [5.4, 2.0, 15.22], [4.08, 6.12, 15.22], [0.17, 4.51, 16.07], [2.99, 0.4, 16.07], [6.15, 7.7, 16.56], [3.33, 3.59, 16.56], [0.92, 1.98, 17.4], [2.24, 6.1, 17.4], [4.67, 5.83, 17.54], [4.81, 1.71, 17.54], [1.65, 8.17, 18.47], [1.51, 4.05, 18.47], [5.4, 3.79, 18.61], [4.08, 7.9, 18.61], [0.17, 6.3, 19.46], [2.99, 2.18, 19.46], [6.15, 1.25, 19.95], [3.33, 5.37, 19.95], [0.93, 3.77, 20.83], [2.24, 7.89, 20.78], [4.66, 7.67, 20.93], [4.79, 3.53, 20.93], [1.63, 1.68, 21.88], [1.49, 5.9, 21.87], [5.39, 5.62, 21.97], [4.06, 1.51, 22.04], [0.08, 8.1, 22.81], [2.95, 4.03, 22.86], [6.02, 3.13, 23.3], [3.35, 7.24, 23.3], [0.89, 5.68, 24.25], [2.28, 1.42, 24.24], [4.65, 1.3, 24.4], [4.77, 5.47, 24.26], [1.49, 3.54, 24.96], [1.62, 7.55, 25.65], [5.44, 7.5, 25.54], [3.77, 3.63, 25.58], [0.33, 1.59, 25.69], [3.54, 6.13, 26.24], [5.03, 7.32, 38.07], [0.8, 5.95, 37.96], [1.86, 7.32, 36.53], [6.06, 0.46, 36.55], [5.02, 7.31, 34.73], [0.8, 5.95, 34.65], [1.86, 7.32, 32.99], [3.96, 5.95, 32.99], [5.01, 7.32, 31.25], [0.8, 5.97, 31.27], [1.83, 7.31, 29.47], [6.03, 0.45, 29.48], [4.92, 7.3, 27.81], [1.06, 5.82, 27.83], [0.81, 1.83, 38.07], [2.91, 0.46, 37.96], [3.97, 1.83, 36.53], [1.85, 3.21, 36.55], [0.81, 1.83, 34.73], [2.9, 0.47, 34.65], [3.96, 1.83, 32.99], [6.07, 0.46, 32.99], [0.8, 1.83, 31.27], [2.88, 0.45, 31.27], [3.95, 1.81, 29.5], [1.87, 3.21, 29.47], [0.76, 1.83, 27.91], [2.99, 0.33, 27.83], [2.92, 4.57, 38.07], [5.01, 3.2, 37.96], [6.08, 4.58, 36.53], [3.96, 5.95, 36.55], [2.91, 4.57, 34.73], [5.01, 3.21, 34.65], [6.07, 4.57, 32.99], [1.86, 3.2, 32.99], [2.93, 4.57, 31.25], [5.02, 3.21, 31.25], [6.12, 4.59, 29.47], [3.94, 5.94, 29.48], [3.01, 4.54, 27.8], [5.17, 3.08, 28.04]], "largest_force_eV_per_A": 0.053}, "run_times": ["structure search with the learned potential PET-MAD and D3 (114 atoms): 209 s on 16 vCPUs (AMD EPYC).", "r²SCAN+rVV10 potentials and edges of a bulk crystal in our DFT code (12 atoms): 6 s on 16 vCPUs (Intel Xeon).", "HSE06 band edges of a bulk crystal in our DFT code (12 atoms): 5 s on 16 vCPUs (AMD EPYC).", "r²SCAN+rVV10 relaxation of a slab in our DFT code, 2 runs (42 to 114 atoms): 492 to 3,551 s each on 16 vCPUs (Intel Xeon).", "r²SCAN+rVV10 single point of a slab in our DFT code, 2 runs (42 to 114 atoms): 294 to 1,302 s each on 16 vCPUs (Intel Xeon).", "r²SCAN+rVV10 relaxation of a slab in our DFT code (72 atoms): 60 s on 16 vCPUs (Intel Xeon).", "r²SCAN+rVV10 single point of a slab in our DFT code (72 atoms): 139 s on 16 vCPUs (Intel Xeon)."]}